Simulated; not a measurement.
{"reaction": "AlH(CH3)2 + BCl3 → AlH(CH3)Cl + BCl2CH3", "what": "Exchange of ligands in the gas: CH3 on Al changes places with Cl on the B of BCl3.", "about": "One reaction of two uncharged molecules in the gas. The first is a precursor for atomic layer or chemical vapour deposition, a fragment of one or the product of its earlier exchanges, and the other a co-reactant, etchant, by-product or radical that it may meet. Such reactions run where doses overlap, and are only analogues of those on a surface. The reaction was listed by rule, so the same pair may react faster in another way, and its molecules may never have been made. Each is taken as a monomer, though some, such as BH3 and many of Al's, dimerise. Formulas show which atoms are joined, and no multiple bonds.", "method": {"program": "PySCF 2.15.1, in Gaussian basis sets with density fitting. Elements beyond Kr have scalar-relativistic core potentials, and lighter ones no relativity.", "search": "The learned potential OrbMol-v2 searched each molecule's shapes, conformers and spins. It sought the path from random guesses with the bonds half made, and by drawing the free molecules together, and followed each saddle down on both sides. Isomers of one complex are taken to interconvert freely.", "structures": "The lowest few forms of each molecule and the lowest path's saddles were relaxed in ωB97X-D3(BJ), in def2-TZVP with def2-SVP on C and H. So were that path's intermediates, and the reactants' complex and the deepest one where the potential binds them by over 34 kJ/mol, in one whole spin. That functional also gave the harmonic vibrations (by finite differences), the dipoles, the Mayer bond orders and the Hirshfeld charges, whose free atoms are spherical, spin-restricted Hartree–Fock ones.", "energies": "Single points on those structures in def2-TZVPD, with no counterpoise correction. ωB97M-V is the main method, and each molecule has the spin that is lowest in it. Open shells are unrestricted, and so is a singlet saddle, pair's complex or molecule with a partly filled d shell, where ωB97X-D3(BJ) finds that lower. Those states were tested for stability only in that functional, from which the others start. The d⁰ molecules of Cr, Ru and Os were tested too, unless a doubt says otherwise, but are taken as open shells only where all four functionals prefer that by 8 kJ/mol or more, since exact exchange favours it. Other singlet molecules are restricted and untested. r²SCAN has no exact exchange, and usually puts barriers too low. Spin–orbit coupling is left out, but for the levels of free O, OH and halogen atoms, which are from separate first-order PBE0 runs in our DFT code.", "CCSD(T)": "On restricted Hartree–Fock orbitals with a frozen core, in def2-TZVPP, plus MP2's change on going to def2-QZVPP. It isn't extrapolated to a complete basis. Transition metals' outer s and p shells, and the d shells of Ga to Br and In to I, are correlated in these valence bases with no counterpoise correction, which overbinds their saddles and complexes (by up to 26 kJ/mol, or 39%, in a few tests in MP2).", "thermal_terms": "Ideal gases at 1 bar, of rigid rotors with unscaled harmonic vibrations, each in one conformer. The entropy of modes under about 100 cm⁻¹ is damped by Grimme's formula. All the methods share these terms.", "rates": "Transition-state theory from the free reactants over each saddle, with Eckart's tunnelling. That is in series with their meeting, as hard spheres 5 Å across, and with the products' parting, by detailed balance with such a meeting (or for a single product, with its falling apart at kT/h). They're forward rates, in the limit of high pressure, with any complex in a steady state. An error of 10 kJ/mol changes one eightfold at 300 °C. The shared entropies' error can be tenfold too, and isn't in the spread."}, "known_errors": ["Against measurements on small molecules, ωB97M-V missed three of our five marks. Its reaction enthalpies are off by 7 kJ/mol on average (8%) in 27 cases with no transition metal, which passed, and by 20 (24%) in 14 with one, which missed. Its 16 rates of abstraction are off threefold on average, which passed. Its 12 other rates are off twentyfold, and their changes between like cases by 106%, which missed. The worst are its only two of transition metals: Ti(NMe2)4 with NH3 is ten million times too slow, for no known reason, and Fe(CO)4 with H2, which changes spin, 20,000 times too fast. Its 20 activation energies are off by 7 kJ/mol (42%), which missed. In that order CCSD(T), which lacks that Ti case, is off by 6%, 16%, elevenfold, eightfold and 21%. Four more cases have no calculated rate. Nearly all the rates are of silanes and germanes, and none is of Mo, W, Ru, Rh or Ir, nor of an exchange between centres, a silylation, an addition to an oxo or a transfer of O.", "In 47 random cases with a rate, most of them small, a separate search from other random starts gave one over ten times higher in 1 (2%), by 300,000 times, and over ten times lower in 2.", "DFT refines only the potential's lowest saddle for a stage, unless that fails. "], "molecules": {"AlH(CH3)2": {"spin": "singlet", "reacting_bonds": ["Al–C 1.95 Å, order 1.06"], "charges_e": ["Al +0.55"], "dipole_D": 0.75, "symmetry_number": 2}, "BCl3": {"spin": "singlet", "reacting_bonds": ["B–Cl 1.74 Å, order 1.33"], "charges_e": ["B +0.16"], "dipole_D": 0.0, "symmetry_number": 6}, "AlH(CH3)Cl": {"spin": "singlet", "reacting_bonds": ["Al–Cl 2.10 Å, order 1.16"], "charges_e": ["Al +0.55"], "dipole_D": 1.95, "symmetry_number": 1}, "BCl2CH3": {"spin": "singlet", "reacting_bonds": ["B–C 1.56 Å, order 1.21"], "charges_e": ["B +0.18"], "dipole_D": 1.52, "symmetry_number": 2}}, "reaction_enthalpy_at_298_K_kJ_mol": {"ωB97M-V": -109.6, "PW6B95-D3(BJ)": -108.5, "PBE0-D3(BJ)": -108.1, "r²SCAN-D4": -109.3, "CCSD(T)": -110.6, "range": "2.5 kJ/mol, 2% of their mean size", "signs": "agree"}, "of_which_zero_point_kJ_mol": 5.1, "reaction_entropy_at_298_K_J_mol_K": 9.4, "ωB97M-V_reaction_free_energy_at_1_bar_kJ_mol": {"100 °C": -113.1, "200 °C": -113.9, "300 °C": -114.6, "400 °C": -115.3}, "paths": [{"whole_spin": "singlet", "tries": 192, "path": "The lowest found. A lower one may exist.", "stages": [{"saddle_between": "the reactants' complex and the products' complex, by descents in DFT", "imaginary_mode_cm-1": "290i", "enthalpy_over_the_free_reactants_at_298_K_kJ_mol": {"ωB97M-V": 2.1, "PW6B95-D3(BJ)": 0.0, "PBE0-D3(BJ)": -2.9, "r²SCAN-D4": -3.0, "CCSD(T)": 7.1, "range": "10.1 kJ/mol, of values near zero", "signs": "differ"}, "of_which_zero_point_kJ_mol": 6.2, "entropy_at_298_K_J_mol_K": -176.8, "parting": ["Al–C 2.00 Å, order 0.89", "B–Cl 1.82 Å, order 1.03"], "forming": ["Al–Cl 2.46 Å, order 0.37", "B–C 2.47 Å, order 0.23"], "charge_on_the_first_reactants_atoms_e": -0.11, "structure_Å": "Al 0.00 0.00 0.00; C 1.77 0.82 0.10; H 1.83 1.56 0.91; H 2.01 1.34 -0.84; H 2.56 0.07 0.27; C -1.48 1.34 0.15; H -1.20 2.21 0.75; H -1.30 1.61 -0.92; H -2.56 1.19 0.20; H -0.32 -1.29 -0.86; Cl -3.04 -1.33 1.26; B -1.90 -0.24 2.01; Cl -2.43 1.03 3.09; Cl -0.23 -0.89 2.28"}], "lowest_complexes_found": [{"what": "the products' complex", "enthalpy_over_the_free_reactants_at_298_K_kJ_mol": {"ωB97M-V": -209.4, "PW6B95-D3(BJ)": -214.3, "PBE0-D3(BJ)": -218.4, "r²SCAN-D4": -218.3, "range": "9.0 kJ/mol, 4% of their mean size", "signs": "agree"}, "entropy_at_298_K_J_mol_K": -165.0, "parting": ["Al–C 3.62 Å, order 0.00", "B–Cl 3.81 Å, order 0.00"], "forming": ["Al–Cl 2.09 Å, order 1.19", "B–C 1.57 Å, order 1.27"], "other_bonds_between_the_two": ["Al–B 2.47 Å, order 0.17", "Al–Cl 2.20 Å, order 0.79", "H–B 1.27 Å, order 0.59"], "charge_on_the_first_reactants_atoms_e": 0.25}]}], "rates": {"°C": [100, 200, 300, 400], "log10_rate_constant_cm3_per_molecule_and_s": {"ωB97M-V": [-15.9, -15.6, -15.4, -15.2], "PW6B95-D3(BJ)": [-15.6, -15.4, -15.2, -15.0], "PBE0-D3(BJ)": [-15.2, -15.1, -14.9, -14.8], "r²SCAN-D4": [-15.2, -15.1, -14.9, -14.8], "CCSD(T)": [-16.6, -16.2, -15.9, -15.6], "range": [1.4, 1.1, 1.0, 0.8]}, "ωB97M-V_log10_chance_per_collision": [-6.5, -6.2, -6.0, -5.9], "ωB97M-V_limited_at_300_°C_by": "a saddle", "ωB97M-V_tunnelling_factor_at_the_highest_saddle": [1.0, 1.0, 1.0, 1.0]}, "doubts": ["Some of these results are doubtful; see the notes after them."], "notes_on_the_results": {"doubts": ["Its highest saddle lies below the free reactants in electronic energy, where transition-state theory overstates the rate. No barrier was sought on the way into the complex before it."]}, "run_times": ["search over shapes, conformers and spins, with the learned potential OrbMol-v2, 4 runs (4 to 10 atoms): 11 to 19 s each on 4 vCPUs (AMD EPYC).", "ωB97X-D3(BJ) relaxations and vibrations, and single points in four functionals, in PySCF, 4 runs (4 to 10 atoms): 58 to 125 s each on 4 vCPUs (AMD EPYC).", "search for a reaction's path, with the learned potential OrbMol-v2, 2 runs (14 atoms): 363 to 408 s each on 16 vCPUs (AMD EPYC, Intel Xeon).", "ωB97X-D3(BJ) saddle search and vibrations, and single points in four functionals, in PySCF (14 atoms): 1,423 s on 8 vCPUs (AMD EPYC).", "ωB97X-D3(BJ) relaxation of a complex, its vibrations, and single points in four functionals, in PySCF (14 atoms): 631 s on 8 vCPUs (AMD EPYC).", "CCSD(T) in a triple-zeta basis, and MP2 in that and a quadruple-zeta one, in PySCF (14 atoms): 1,111 s on 16 vCPUs (AMD EPYC).", "CCSD(T) in a triple-zeta basis, and MP2 in that and a quadruple-zeta one, in PySCF, 3 runs (4 to 10 atoms): 56 to 158 s each on 4 vCPUs (AMD EPYC).", "CCSD(T) in a triple-zeta basis, and MP2 in that and a quadruple-zeta one, in PySCF (7 atoms): 103 s on 8 vCPUs (AMD EPYC)."]}